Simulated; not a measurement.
{"material": "Ccce AuSn₄(110) on P6₃mc CdBr₂(0001) [4H polytype]", "family": "metals on semiconductors and insulators", "design": {"substrate": "CdBr2", "film": "AuSn4", "fit": 1}, "method": "One abrupt interface between two stoichiometric slabs in vacuum, at 0 K, with the film strained to the substrate. Indices are on the axes of each space group's standard setting. Each crystal was relaxed beforehand in r²SCAN+rVV10 in VASP. The learned potential PET-MAD ranked its faces and endings, and with D3 chose the arrangement, and but for magnetic metals and some other magnets set the film's thinning and inner displacements and each slab's far face, which DFT holds as they are. r²SCAN+rVV10 in our DFT code (PAW, 480 eV, dipole correction) relaxed up to 6 Å on each side of the interface, and the same atoms of each slab alone, for up to three pairs of endings. The values are those of the pair with the highest work of separation less the cost of its two cuts, which is the potential's less what the bare slabs gain in DFT. Band edges are those of the unstrained bulk crystals in HSE06, plus any spin–orbit shift from r²SCAN in VASP, lined up by the atoms' potentials in each slab's middle, and followed to the interface along any field there.", "check_against_measurements": {"summary": "The barriers were compared with published measurements on 249 pairs, whatever face was measured and with a pair's two barriers related by its measured gap, and were 0.45 eV off for electrons and 0.53 for holes (root mean square), with the largest misses on wide gaps. Their differences between two substrates under one metal beat predicting none, though for electrons only narrowly without the gaps of over 5 eV, but those between two metals on one substrate didn't: they were 0.44 eV off against 0.38, though 70% of those measured at 0.2 eV or more had the right sign. The works were compared with those of 62 pairs, mostly from liquid drops on ceramics or glass and then raised by 28% (the median by which the solid metals' calculated surface energies exceed their liquids' measured surface tensions), and were 0.76 J/m² too high on average, most of all on nitrides, SiC and diamond, and their differences were worse than predicting none (1.04 against 0.54 J/m²). The dipole is unchecked. Where two metals' barriers were calculated to differ by 0.65 eV or more, the measured difference was typically a third of that, so a ranking of metals is the calculation's, and may not hold in real contacts. The 25 electron barriers that were calculated at 0.6 eV or less, with 1.5 eV or more for holes, were 0.5 eV too low on average. About a fifth of the library was added after this comparison: most of its magnets, ordered alloys and semimetals, every crystal of over 24 atoms, and those with Pr, Nd or a noble gas. Eleven electron barriers with those metals, seven of them Cr's, were then 0.77 eV off, or 0.43 without Cr on BN, which was 2.2 eV too low. Three more were stopped unfinished.", "properties": {"electron barrier": {"bar": "missed, with an error in a change of substrate of 0.63 eV, against a bar of 0.40 and 1.31 for predicting no change", "least_change_taken_as_resolved": "0.65 eV"}, "hole barrier": {"bar": "missed, with an error in a change of substrate of 0.80 eV, against a bar of 0.40 and 1.71 for predicting no change", "least_change_taken_as_resolved": "0.8 eV"}}, "failed": {"a barrier's change between two metals on one substrate": "an error of 0.44 eV, against a bar of 0.40 and 0.38 for predicting no change", "work of separation": "an error in a change of 1.04 J/m², against a bar of 0.45 and 0.54 for predicting no change"}}, "known_limit": "Against measurements of liquid metals on crystals with a gap, this method's works of separation did worse than predicting no change. They are those of ideal, clean faces, and can be many times the measured ones, above all on diamond, SiC and nitrides.", "warnings": ["Nothing tests how far the two crystals would react in time, or whether this interface could be grown. Other faces, endings or oxygen contents can give very different values."], "caution": "Some of these results are doubtful; see the notes after them.", "substrate": {"formula": "CdBr2", "space_group": "P6_3mc", "lattice_lengths_A": [3.99, 3.99, 12.612], "face": "(0001)", "cells_in_the_ending": 1, "outer_planes_before_relaxing": "Br, Cd at 1.6 Å", "on_the_relaxed_bare_face": "each element's outermost atom lies at a depth of 0.0 Å for Br and 1.6 Å for Cd", "hse06_gap_eV": 3.89, "r2scan_rvv10_gap_without_spin_orbit_coupling_eV": 3.42, "spin_orbit_coupling_included": true, "bare_ionisation_energy_eV": 7.82, "bare_electron_affinity_eV": 3.94}, "film": {"formula": "AuSn4", "space_group": "Ccce", "lattice_lengths_A": [6.533, 11.803, 6.516], "face": "(110)", "cells_in_the_ending": 1, "outer_planes_before_relaxing": "Sn, AuSn at 1.1 Å, Sn at 1.4 Å, Sn at 2.3 Å", "on_the_relaxed_bare_face": "each element's outermost atom lies at a depth of 0.0 Å for Sn and 1.2 Å for Au", "note": "The lattice lengths are the unstrained crystal's, and the bare levels the strained film's.", "bare_work_function_eV": 4.32}, "fit": "3 cells of AuSn₄(110) on 10 of CdBr₂(0001), with [1-10] along [1-100], in 137.9 Å² and 195 atoms; the film is strained by +2.5% and +2.1% in the plane and −2.3% along its normal", "values": {"electron_barrier_eV": 0.33, "hole_barrier_eV": 3.56, "work_of_separation_J_per_m2": 0.22, "shortest_distance_across_A": 3.52, "interface_dipole_eV": 0.06}, "standard_errors": {"work_of_separation_J_per_m2": 0.01, "electron_barrier_eV": 0.01, "hole_barrier_eV": 0.01, "interface_dipole_eV": 0.01, "shortest_distance_across_A": 0.02}, "definitions": {"electron_barrier_eV": "The substrate's conduction edge less the Fermi level.", "hole_barrier_eV": "The Fermi level less the substrate's valence edge.", "work_of_separation_J_per_m2": "The energy to part the interface into two relaxed slabs, with the film still strained.", "shortest_distance_across_A": "The shortest distance between an atom of the substrate and one of the film.", "interface_dipole_eV": "How far joining raises the film's levels against the substrate's, from where a common vacuum level puts them.", "standard_errors": "Rough allowances for tied endings, a field in a slab, charge in r²SCAN's bands or a semimetal's gap on the k-mesh. They aren't statistical, and leave out the method's own error."}, "search": ["the learned potential PET-MAD, with D3's dispersion, relaxed 48 placings of 3 pairs of endings, and has a work of separation of 0.27 J/m² for this one", "CdBr₂ ends, before relaxing and in one cell of its face, in Br, Cd at 1.6 Å", "AuSn₄ ends, before relaxing and in one cell of its face, in Sn, AuSn at 1.1 Å, Sn at 1.4 Å, Sn at 2.3 Å", "this CdBr₂ is the 4H polytype, with four planes of anions to a repeat"], "other_endings": ["in the same DFT with AuSn₄ ending in AuSn, Sn at 0.4 Å, Sn at 1.4 Å, Sn at 1.9 Å, which ranks 0.02 J/m² behind: electron barrier 0.35 eV, hole barrier 3.54 eV, dipole +0.08 eV and work of separation 0.24 J/m², with a bare work function of 4.36 eV for AuSn₄ and Sn–Br nearest across (its joined cell's furthest atom, of Au, moved 0.75 Å)", "in the same DFT with AuSn₄ ending in Sn, AuSn at 1.6 Å, Sn at 1.9 Å, Sn at 2.9 Å, which ranks 0.07 J/m² behind: electron barrier 0.27 eV, hole barrier 3.62 eV, dipole +0.09 eV and work of separation 0.19 J/m², with a bare work function of 4.30 eV for AuSn₄ and Sn–Br nearest across (its joined cell's furthest atom, of Sn, moved 1.22 Å; less sure, for a rearranged joined cell)", "another pair of endings ties with the first, in this ranking or in the potential's alone, so its values could have come first"], "bonding": "shortest distance across 3.52 Å (Sn–Br, the film's atom first); contacts within 1.17 times their covalent radii and 0.7 Å of both atoms' shortest: none", "structure": {"cell_A": [[0.0, 6.911, 0.0], [-19.95, 0.0, 0.0], [0.0, 0.0, 51.2]], "symbols": "Br Cd Br Br Cd Br Br Cd Br Br Cd Br Br Cd Br Br Cd Br Br Cd Br Br Cd Br Br Cd Br Br Cd Br Br Cd Br Br Cd Br Br Cd Br Br Cd Br Br Cd Br Br Cd Br Br Cd Br Br Cd Br Br Cd Br Br Cd Br Br Cd Br Br Cd Br Br Cd Br Br Cd Br Br Cd Br Br Cd Br Br Cd Br Br Cd Br Br Cd Br Br Cd Br Br Cd Br Br Cd Br Br Cd Br Br Cd Br Br Cd Br Br Cd Br Br Cd Br Br Cd Br Br Cd Br Br Cd Br Sn Sn Au Sn Sn Sn Sn Au Sn Sn Sn Sn Au Sn Sn Sn Sn Au Sn Sn Sn Sn Au Sn Sn Sn Sn Au Sn Sn Sn Sn Au Sn Sn Sn Sn Au Sn Sn Sn Sn Au Sn Sn Sn Sn Au Sn Sn Sn Sn Au Sn Sn Sn Sn Au Sn Sn Sn Sn Au Sn Sn Sn Sn Au Sn Sn Sn Sn Au Sn Sn", "substrate_atoms": 120, "positions_from_the_learned_potential_A": [[-15.96, 2.3, 6.78], [-13.96, 1.15, 8.34], [-15.96, 6.91, 9.9], [-13.96, 1.15, 13.05], [-15.96, 2.3, 14.62], [-15.96, 0.0, 16.19], [-15.96, 2.3, 19.35], [-13.96, 1.15, 20.92], [-15.96, 0.0, 22.49], [-13.98, 1.15, 25.64], [-15.97, 2.3, 27.17], [-15.98, 6.9, 28.76], [-17.95, 5.75, 6.78], [-15.96, 4.6, 8.34], [-17.95, 3.45, 9.9], [-15.96, 4.61, 13.05], [-17.95, 5.76, 14.62], [-17.95, 3.46, 16.19], [-17.95, 5.76, 19.35], [-15.96, 4.61, 20.92], [-17.95, 3.46, 22.49], [-15.96, 4.59, 25.63], [-17.95, 5.73, 27.12], [-17.97, 3.44, 28.75], [-11.97, 2.3, 6.78], [-9.97, 1.15, 8.34], [-11.97, 6.91, 9.9], [-9.97, 1.15, 13.05], [-11.97, 2.3, 14.62], [-11.97, 0.0, 16.19], [-11.97, 2.3, 19.35], [-9.97, 1.15, 20.92], [-11.97, 0.0, 22.49], [-9.99, 1.13, 25.61], [-11.96, 2.29, 27.15], [-11.96, 6.89, 28.75], [-13.96, 5.75, 6.78], [-11.97, 4.6, 8.34], [-13.96, 3.45, 9.9], [-11.97, 4.61, 13.05], [-13.96, 5.76, 14.62], [-13.96, 3.46, 16.19], [-13.96, 5.76, 19.35], [-11.97, 4.61, 20.92], [-13.96, 3.46, 22.49], [-11.99, 4.59, 25.6], [-13.97, 5.76, 27.15], [-13.95, 3.48, 28.73], [-7.98, 2.3, 6.78], [-5.98, 1.15, 8.34], [-7.98, 6.91, 9.9], [-5.98, 1.15, 13.05], [-7.98, 2.3, 14.62], [-7.98, 0.0, 16.19], [-7.98, 2.3, 19.35], [-5.98, 1.15, 20.92], [-7.98, 0.0, 22.49], [-5.98, 1.14, 25.63], [-7.99, 2.29, 27.13], [-8.0, 6.85, 28.68], [-9.97, 5.75, 6.78], [-7.98, 4.6, 8.34], [-9.97, 3.45, 9.9], [-7.98, 4.61, 13.05], [-9.97, 5.76, 14.62], [-9.97, 3.46, 16.19], [-9.97, 5.76, 19.35], [-7.98, 4.61, 20.92], [-9.97, 3.46, 22.49], [-7.98, 4.58, 25.6], [-10.0, 5.72, 27.1], [-9.97, 3.43, 28.73], [-3.99, 2.3, 6.78], [-1.99, 1.15, 8.34], [-3.99, 6.91, 9.9], [-2.0, 1.15, 13.05], [-3.99, 2.3, 14.62], [-3.99, 0.0, 16.19], [-3.99, 2.3, 19.35], [-2.0, 1.15, 20.92], [-3.99, 0.0, 22.49], [-2.01, 1.14, 25.63], [-4.0, 2.29, 27.17], [-3.99, 6.89, 28.77], [-5.98, 5.75, 6.78], [-3.99, 4.6, 8.34], [-5.98, 3.45, 9.9], [-3.99, 4.61, 13.05], [-5.98, 5.76, 14.62], [-5.98, 3.46, 16.19], [-5.98, 5.76, 19.35], [-3.99, 4.61, 20.92], [-5.98, 3.46, 22.49], [-4.0, 4.58, 25.61], [-5.98, 5.73, 27.13], [-5.99, 3.44, 28.75], [-19.95, 2.3, 6.78], [-17.95, 1.15, 8.34], [-19.95, 6.91, 9.9], [-17.95, 1.15, 13.05], [-0.0, 2.3, 14.62], [0.0, 0.0, 16.19], [-0.0, 2.3, 19.35], [-17.95, 1.15, 20.92], [0.0, 0.0, 22.49], [-17.94, 1.15, 25.62], [-19.94, 2.3, 27.12], [-19.93, 6.87, 28.71], [-1.99, 5.75, 6.78], [-19.95, 4.6, 8.34], [-2.0, 3.45, 9.9], [-0.0, 4.61, 13.05], [-2.0, 5.76, 14.62], [-2.0, 3.46, 16.19], [-2.0, 5.76, 19.35], [-0.0, 4.61, 20.92], [-2.0, 3.46, 22.49], [-0.0, 4.59, 25.59], [-2.01, 5.75, 27.12], [-1.99, 3.47, 28.71], [-7.71, 4.81, 44.42], [-11.36, 4.79, 43.62], [-9.39, 2.83, 43.26], [-11.52, 0.98, 43.39], [-8.14, 0.41, 42.72], [-7.11, 3.75, 41.71], [-10.73, 3.33, 40.82], [-6.13, 1.24, 40.81], [-10.44, 6.37, 40.82], [-7.23, 5.84, 39.63], [-8.38, 2.18, 39.15], [-11.68, 1.64, 38.18], [-9.46, 6.64, 38.02], [-11.68, 4.73, 37.85], [-8.38, 4.19, 36.89], [-7.24, 0.54, 36.4], [-10.47, 6.89, 35.19], [-6.13, 5.16, 35.22], [-10.74, 3.03, 35.21], [-7.1, 2.65, 34.36], [-8.14, 5.97, 33.3], [-11.54, 5.39, 32.6], [-9.4, 3.56, 32.77], [-11.34, 1.57, 32.39], [-7.66, 1.59, 31.67], [-14.36, 4.81, 44.42], [-18.01, 4.79, 43.62], [-16.04, 2.83, 43.26], [-18.17, 0.98, 43.39], [-14.79, 0.41, 42.72], [-13.76, 3.75, 41.71], [-17.38, 3.33, 40.82], [-12.78, 1.24, 40.81], [-17.09, 6.37, 40.82], [-13.88, 5.84, 39.63], [-15.03, 2.18, 39.15], [-18.33, 1.64, 38.18], [-16.11, 6.64, 38.02], [-18.33, 4.73, 37.85], [-15.03, 4.19, 36.89], [-13.89, 0.53, 36.4], [-17.12, 6.88, 35.16], [-12.79, 5.13, 35.22], [-17.39, 3.03, 35.21], [-13.74, 2.6, 34.32], [-14.8, 5.89, 33.3], [-18.17, 5.3, 32.58], [-16.04, 3.46, 32.76], [-18.01, 1.52, 32.39], [-14.33, 1.49, 31.63], [-1.06, 4.81, 44.42], [-4.71, 4.79, 43.62], [-2.74, 2.83, 43.26], [-4.87, 0.98, 43.39], [-1.49, 0.41, 42.72], [-0.46, 3.75, 41.71], [-4.08, 3.33, 40.82], [-19.43, 1.24, 40.81], [-3.79, 6.37, 40.82], [-0.58, 5.84, 39.63], [-1.73, 2.18, 39.15], [-5.03, 1.64, 38.18], [-2.81, 6.64, 38.02], [-5.03, 4.73, 37.85], [-1.73, 4.19, 36.89], [-0.58, 0.53, 36.4], [-3.82, 6.89, 35.17], [-19.43, 5.14, 35.21], [-4.09, 3.04, 35.24], [-0.46, 2.62, 34.34], [-1.5, 5.93, 33.32], [-4.91, 5.35, 32.58], [-2.77, 3.53, 32.78], [-4.69, 1.55, 32.41], [-1.04, 1.53, 31.66]], "relaxed_positions_A": [[-15.96, 2.3, 6.78], [-13.96, 1.15, 8.34], [-15.96, 6.91, 9.9], [-13.96, 1.15, 13.05], [-15.96, 2.3, 14.62], [-15.96, 0.0, 16.19], [-15.96, 2.3, 19.35], [-13.96, 1.15, 20.92], [-15.96, 0.0, 22.49], [-13.98, 1.15, 25.63], [-15.97, 2.29, 27.22], [-15.98, 6.87, 28.75], [-17.95, 5.75, 6.78], [-15.96, 4.6, 8.34], [-17.95, 3.45, 9.9], [-15.96, 4.61, 13.05], [-17.95, 5.76, 14.62], [-17.95, 3.46, 16.19], [-17.95, 5.76, 19.35], [-15.96, 4.61, 20.92], [-17.95, 3.46, 22.49], [-15.96, 4.57, 25.61], [-17.95, 5.72, 27.14], [-17.96, 3.43, 28.77], [-11.97, 2.3, 6.78], [-9.97, 1.15, 8.34], [-11.97, 6.91, 9.9], [-9.97, 1.15, 13.05], [-11.97, 2.3, 14.62], [-11.97, 0.0, 16.19], [-11.97, 2.3, 19.35], [-9.97, 1.15, 20.92], [-11.97, 0.0, 22.49], [-9.98, 1.14, 25.61], [-11.96, 2.29, 27.19], [-11.96, 6.89, 28.73], [-13.96, 5.75, 6.78], [-11.97, 4.6, 8.34], [-13.96, 3.45, 9.9], [-11.97, 4.61, 13.05], [-13.96, 5.76, 14.62], [-13.96, 3.46, 16.19], [-13.96, 5.76, 19.35], [-11.97, 4.61, 20.92], [-13.96, 3.46, 22.49], [-11.98, 4.58, 25.59], [-13.97, 5.76, 27.16], [-13.96, 3.49, 28.73], [-7.98, 2.3, 6.78], [-5.98, 1.15, 8.34], [-7.98, 6.91, 9.9], [-5.98, 1.15, 13.05], [-7.98, 2.3, 14.62], [-7.98, 0.0, 16.19], [-7.98, 2.3, 19.35], [-5.98, 1.15, 20.92], [-7.98, 0.0, 22.49], [-5.99, 1.14, 25.63], [-7.99, 2.28, 27.2], [-7.99, 6.84, 28.7], [-9.97, 5.75, 6.78], [-7.98, 4.6, 8.34], [-9.97, 3.45, 9.9], [-7.98, 4.61, 13.05], [-9.97, 5.76, 14.62], [-9.97, 3.46, 16.19], [-9.97, 5.76, 19.35], [-7.98, 4.61, 20.92], [-9.97, 3.46, 22.49], [-7.98, 4.56, 25.6], [-9.99, 5.72, 27.13], [-9.98, 3.44, 28.76], [-3.99, 2.3, 6.78], [-1.99, 1.15, 8.34], [-3.99, 6.91, 9.9], [-2.0, 1.15, 13.05], [-3.99, 2.3, 14.62], [-3.99, 0.0, 16.19], [-3.99, 2.3, 19.35], [-2.0, 1.15, 20.92], [-3.99, 0.0, 22.49], [-2.0, 1.14, 25.62], [-3.99, 2.28, 27.19], [-3.98, 6.89, 28.76], [-5.98, 5.75, 6.78], [-3.99, 4.6, 8.34], [-5.98, 3.45, 9.9], [-3.99, 4.61, 13.05], [-5.98, 5.76, 14.62], [-5.98, 3.46, 16.19], [-5.98, 5.76, 19.35], [-3.99, 4.61, 20.92], [-5.98, 3.46, 22.49], [-4.0, 4.58, 25.59], [-5.97, 5.73, 27.15], [-5.98, 3.45, 28.75], [-19.95, 2.3, 6.78], [-17.95, 1.15, 8.34], [-19.95, 6.91, 9.9], [-17.95, 1.15, 13.05], [0.0, 2.3, 14.62], [0.0, 0.0, 16.19], [0.0, 2.3, 19.35], [-17.95, 1.15, 20.92], [0.0, 0.0, 22.49], [-17.95, 1.15, 25.62], [-19.95, 2.29, 27.19], [-19.93, 6.86, 28.71], [-1.99, 5.75, 6.78], [-19.95, 4.6, 8.34], [-2.0, 3.45, 9.9], [0.0, 4.61, 13.05], [-2.0, 5.76, 14.62], [-2.0, 3.46, 16.19], [-2.0, 5.76, 19.35], [0.0, 4.61, 20.92], [-2.0, 3.46, 22.49], [0.0, 4.57, 25.59], [-2.0, 5.74, 27.14], [-2.0, 3.47, 28.72], [-7.68, 4.89, 44.52], [-11.33, 4.87, 43.73], [-9.37, 2.91, 43.37], [-11.49, 1.06, 43.5], [-8.12, 0.5, 42.83], [-7.08, 3.84, 41.82], [-10.7, 3.42, 40.92], [-6.1, 1.32, 40.91], [-10.42, 6.46, 40.93], [-7.2, 5.93, 39.74], [-8.35, 2.26, 39.26], [-11.65, 1.72, 38.28], [-9.43, 6.72, 38.12], [-11.65, 4.82, 37.96], [-8.35, 4.28, 36.99], [-7.19, 0.58, 36.49], [-10.45, 6.86, 35.12], [-6.11, 5.21, 35.25], [-10.75, 3.04, 35.32], [-7.13, 2.69, 34.44], [-8.07, 5.93, 33.24], [-11.65, 5.31, 32.5], [-9.46, 3.58, 32.82], [-11.35, 1.52, 32.4], [-7.64, 1.64, 31.76], [-14.33, 4.89, 44.52], [-17.98, 4.87, 43.73], [-16.02, 2.91, 43.37], [-18.14, 1.06, 43.5], [-14.77, 0.5, 42.83], [-13.73, 3.84, 41.82], [-17.35, 3.42, 40.92], [-12.75, 1.32, 40.91], [-17.07, 6.46, 40.93], [-13.85, 5.93, 39.74], [-15.0, 2.26, 39.26], [-18.3, 1.72, 38.28], [-16.08, 6.72, 38.12], [-18.3, 4.82, 37.96], [-15.0, 4.28, 36.99], [-13.84, 0.57, 36.48], [-17.1, 6.86, 35.1], [-12.78, 5.18, 35.26], [-17.4, 3.03, 35.31], [-13.77, 2.65, 34.39], [-14.74, 5.85, 33.25], [-18.28, 5.26, 32.49], [-16.1, 3.49, 32.79], [-18.01, 1.47, 32.38], [-14.3, 1.52, 31.73], [-1.03, 4.89, 44.52], [-4.68, 4.87, 43.73], [-2.72, 2.91, 43.37], [-4.84, 1.06, 43.5], [-1.47, 0.5, 42.83], [-0.43, 3.84, 41.82], [-4.05, 3.42, 40.92], [-19.4, 1.32, 40.91], [-3.77, 6.46, 40.93], [-0.55, 5.93, 39.74], [-1.7, 2.26, 39.26], [-5.0, 1.72, 38.28], [-2.78, 6.72, 38.12], [-5.0, 4.82, 37.96], [-1.7, 4.28, 36.99], [-0.53, 0.57, 36.48], [-3.79, 6.87, 35.11], [-19.42, 5.19, 35.25], [-4.1, 3.05, 35.33], [-0.48, 2.67, 34.41], [-1.42, 5.9, 33.25], [-5.0, 5.31, 32.5], [-2.82, 3.56, 32.81], [-4.7, 1.51, 32.4], [-1.01, 1.58, 31.75]], "largest_force_eV_per_A": 0.027}, "notes_on_the_results": {"warnings": ["In the joined cell, through much of the slab of AuSn₄, some distances between neighbours have changed by about 0.3 Å beyond any strain, so it may no longer have the structure that is named."]}, "run_times": ["structure search with the learned potential PET-MAD and D3 (195 atoms): 281 s on 16 vCPUs (AMD EPYC).", "r²SCAN+rVV10 potentials and edges of a bulk crystal in our DFT code (6 atoms): 5 s on 16 vCPUs (AMD EPYC).", "HSE06 band edges of a bulk crystal in our DFT code (6 atoms): 9 s on 16 vCPUs (AMD EPYC).", "r²SCAN+rVV10 relaxation of a slab in our DFT code, 7 runs (75 to 195 atoms): 90 to 838 s each on 16 vCPUs (AMD EPYC, Intel Xeon).", "r²SCAN+rVV10 single point of a slab in our DFT code, 3 runs (195 atoms): 324 to 512 s each on 60 vCPUs (Intel Xeon).", "r²SCAN+rVV10 single point of a slab in our DFT code, 4 runs (75 to 120 atoms): 67 to 101 s each on 16 vCPUs (AMD EPYC)."]}